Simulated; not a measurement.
{"film": "amorphous In–Ga–Zn oxide (In:Ga:Zn = 1:1:2)", "defect": "an added H₂ molecule", "series": "H₂ molecules in amorphous In–Ga–Zn oxide (In:Ga:Zn = 1:1:2), from site to site", "method": "Plane-wave PAW DFT in our DFT code, at the one k-point (¼, ¼, ¼) and at the film's own fixed lattice. r²SCAN found the structures, with the middle of a smooth cutoff at 330 eV in the searches and then at 540 eV. HSE06, DD-PBE0 and HISS are single points at those structures, at 510 eV. DD-PBE0 has 1/ε∞ = 0.28 of exact exchange, by the film's calculated ε∞, and HISS is a double range-separated hybrid. An even number of electrons was relaxed without spin, and then tested for a lower magnetic state in r²SCAN, but in the hybrids only at saddles with a narrow gap. \"HSE06, relaxed\" is no single point, but has each structure converged again in HSE06. At each charge DFT relaxed starting structures about the site, and for a full shell that stayed there a learned potential proposed more. The lowest form at the site was taken, which needn't be the lowest in the cell. Where hops were searched, it then settled, step by step, into any lower minimum that it reaches with its electrons kept, either over less than 0.2 eV or, if that minimum is no hop away, by a way no higher than its lowest hop. Values are for the settled form unless they say otherwise. Only intact H₂ was searched, and a split pair may lie lower. Its turning is treated as a harmonic vibration, which is crude in a wide void. A hop moves an O or H by over 1.5 Å to another site, or changes what an H is bonded to. It keeps any trapped electrons at every minimum and saddle on its way, and in r²SCAN has a barrier back of at least 0.15 eV. Its barrier is r²SCAN's highest saddle over the start, with no zero-point energy or correction for images. Where it has several, those within 0.1 eV of that one were tested too, and some lower ones, as where its prefactor is large. Its rate adds the waiting time over any of them that lengthens the wait by a quarter or more in some method. An untested one may still be the slowest. A rate is along that one way, and counts no time in any minimum but the start. A hop's end may fall further. A single hop may be undone, so these aren't the activation energies of diffusion. Climbing-image nudged elastic bands (NEBs) ran towards the likeliest neighbouring minima. A saddle was sought at each hump, and any that converged was relaxed down both sides, until saddles, or NEBs with no hump, joined the two ends, or a few rounds had run. The lowest hops found are given, with each sort of end in turn. Rates are from harmonic transition-state theory with quantum modes and no thermal expansion, times Skodje and Truhlar's tunnelling factor for a parabolic barrier. A prefactor is one saddle's rate divided by exp(−barrier/kT), so it includes the zero-point energy, which the barrier leaves out. Every method's rate has r²SCAN's prefactor, in which any other mode within 15 cm⁻¹ of zero counts as 15. The modes are the whole cell's, at the lower cutoff. Structures and charges are r²SCAN's. In, Ga and Zn count as bonded to O within 2.65, 2.35 and 2.5 Å, and to H within 2.45, 2.2 and 2.25. A bond to O is broken or made if it passes that by 0.15 Å on both sides. Coordinates are in Å from the O, the vacant site, the H or the middle of two H.", "film's_making": "The film is modelled by 8 cubic, periodic and stoichiometric cells of 162 atoms, with no surface and no hydrogen of their own. A learned potential cooled each from a melt, at 30 K/ps from 1,900 to 700 K, at no pressure. Most compositions were cooled more slowly, but those like this one then tend to crystallise. r²SCAN relaxed the cells to zero pressure, though a cube keeps a shear stress of about 1 GPa, and aged them: it put a vacancy (neutral, and +2) or a proton at each O, or a hydride beside each metal atom, relaxed, undid that and relaxed again, and kept any form that was over 0.04 eV lower with no O–O or metal–metal bond. A wider search can still find lower ones. A sputtered or ALD film isn't made so, and its structure may differ.", "known_errors": "At 34 sites r²SCAN's search was repeated with twice the effort and another seed. Of their 50 lowest barriers, 37 stayed within 0.05 eV. The rest moved by a median of 24%, and three several-fold, mostly as the defect began in another form. At the full cutoff and with opposite finite differences, 12 hops' r²SCAN prefactors moved by 0.08 of a decade (root mean square; 20%), but the harmonic approximation itself wasn't tested. Converged again in cells eight times as large, in r²SCAN at the lower cutoff, 61 barriers moved by 0.10 eV (root mean square; 12% of their mean), and most where the defect rearranges the film widely. Nine more had saddles whose filled level lay over r²SCAN's conduction edge or within 0.3 eV of it, and at least four of those ionised. Even with their electrons kept at the defect, the nine fell by 25% on average (17% in HSE06 at those structures), and two by over 75%. At the same structures, 31 r²SCAN barriers differed in VASP by 0.05 eV (root mean square; 6%). Against the RPA at the same structures, 36 barriers of defects with H were on average 12% lower in r²SCAN, and 7 to 8% in HSE06 and DD-PBE0, while HISS's scattered by 12%. For 24 of bare vacancies, the root mean square difference was 5% in HSE06 and DD-PBE0, 10% in r²SCAN and 14% in HISS.", "lab_check": "We found no measured barrier or rate that is known to be this defect's, so these values are unchecked. Models of films' anneals and transistors' drift that were built on like calculations have missed their tests against measurements.", "cell": {"atoms": "In18 Ga18 Zn36 O90", "side_Å": 12.79, "film's_density_g/cm³": 5.67}, "site": "cell 2, site 116, an O that was chosen beside its cell's widest void", "charges": [{"charge": "0", "start": {"hydrogen_is": "one H on metal and a hydroxyl", "hydrogen": [{"nearest_O_Å": 2.551, "its_metals": "Zn at 1.61 Å (3 O)", "other_H_Å": 1.591, "Bader_charge_e": -0.45}, {"nearest_O_Å": 0.988, "next_O_Å": 2.45, "between_those_O_Å": 2.74, "nearest_O's_metals": "Zn at 1.98 Å (4 O), In at 2.27 Å (5 O), In at 2.31 Å (5 O)", "other_H_Å": 1.591, "Bader_charge_e": 0.56}]}, "search": "66 relaxations at neighbouring places, 43 NEBs and 51 saddles", "ionising": "It can give electrons to the conduction band, as it becomes two hydroxyls. In r²SCAN the lowest such way found has its top 2.18 eV over the start. That is only an upper bound, and has no rate, since the band lies well over its true edge at this k-point.", "hops": [{"hop": "from one H on metal and a hydroxyl to H₂", "saddles_on_the_way": 2, "H_moves_Å": [0.5, 1.27], "film's_change": {"furthest_move": "Zn by 0.62 Å", "move_over_0.5_Å": "1 Zn and 1 O", "bonds_broken": "1 In–O", "bonds_made": "1 Zn–O"}, "saddle": {"its_unstable_mode_moves_most": "H", "hydrogen": [{"nearest_O_Å": 2.301, "its_metals": "Zn at 1.83 Å (3 O)", "other_H_Å": 0.899, "Bader_charge_e": -0.34}, {"nearest_O_Å": 1.404, "next_O_Å": 2.65, "between_those_O_Å": 3.06, "nearest_O's_metals": "Zn at 1.94 Å (4 O), In at 2.18 Å (6 O), In at 2.19 Å (5 O)", "its_metals": "Zn at 2.10 Å (3 O)", "other_H_Å": 0.899, "Bader_charge_e": 0.31}], "atoms_within_3.5_Å_of_the_moving_H_xyz": "H 0.00 0.00 0.00; H 0.73 0.09 -0.52; O -1.09 -0.28 0.84; Zn 0.55 -1.55 -1.30; In 0.09 -1.78 1.91; O -1.22 -0.97 -2.14; O 0.25 1.93 1.85; O 0.15 -2.80 0.07; In -2.69 -0.55 -0.61; O 1.82 -0.63 2.05; O -1.85 1.80 -1.14; In -0.38 2.81 0.02; Zn -1.65 1.13 2.05; Zn -1.19 1.07 -2.74; Ga 1.92 1.15 2.26; O 1.54 2.91 -0.71", "imaginary_wavenumber_cm⁻¹": 560}, "end": {"hydrogen_is": "H₂", "hydrogen": [{"nearest_O_Å": 2.588, "other_H_Å": 0.755, "Bader_charge_e": -0.03}, {"nearest_O_Å": 2.172, "other_H_Å": 0.755, "Bader_charge_e": 0.02}]}, "end_over_the_start_eV": {"r²SCAN": 0.24, "HSE06": 0.3, "DD-PBE0": 0.31, "HISS": 0.32, "HSE06, relaxed": 0.31}, "barrier_eV": {"r²SCAN": 0.41, "HSE06": 0.47, "DD-PBE0": 0.49, "HISS": 0.54, "HSE06, relaxed": 0.49}, "barrier's_range_across_methods": {"eV": 0.13, "percent_of_their_mean": 27}, "repeats": [{"method": "Exact exchange with RPA correlation in our DFT code, on r²SCAN's orbitals, with a screening cutoff of 200 eV and at the same k-point and structures. The program warns of so coarse a mesh, but in one InGaZnO₄ cell a 2×2×2 one moved a level and two barriers by under 0.01 eV (about 1% of a barrier).", "barrier_eV": 0.39}], "zero-point_change_eV": -0.09, "rates": {"100 °C": {"prefactor_THz": 31.0, "log10_of_the_rate_per_second": {"r²SCAN": 7.9, "HSE06": 7.1, "DD-PBE0": 6.9, "HISS": 6.1, "HSE06, relaxed": 6.9}, "range_in_decades": 1.8, "H's_rate_over_D's": 2.7}, "250 °C": {"prefactor_THz": 14.0, "log10_of_the_rate_per_second": {"r²SCAN": 9.2, "HSE06": 8.6, "DD-PBE0": 8.4, "HISS": 7.9, "HSE06, relaxed": 8.5}, "range_in_decades": 1.3, "H's_rate_over_D's": 2.1}, "400 °C": {"prefactor_THz": 9.5, "log10_of_the_rate_per_second": {"r²SCAN": 9.9, "HSE06": 9.4, "DD-PBE0": 9.3, "HISS": 8.9, "HSE06, relaxed": 9.3}, "range_in_decades": 1.0, "H's_rate_over_D's": 1.9}}}, {"hop": "H moves among the metals", "saddles_on_the_way": 2, "places_move,_whichever_atoms_take_them,_by_Å": {"the hydroxyl's O": 0.17, "the proton": 0.25, "the hydride": 1.94}, "film's_change": {"furthest_move": "O by 1.27 Å", "move_over_0.5_Å": "2 O and 1 Zn", "bonds_broken": "3 In–O", "bonds_made": "1 In–O and 2 Zn–O"}, "saddle": {"its_unstable_mode_moves_most": "O", "hydrogen": [{"nearest_O_Å": 2.488, "its_metals": "In at 1.90 Å (5 O)", "other_H_Å": 1.509, "Bader_charge_e": -0.46}, {"nearest_O_Å": 0.992, "next_O_Å": 2.48, "between_those_O_Å": 2.78, "nearest_O's_metals": "Zn at 2.02 Å (4 O), In at 2.25 Å (5 O), In at 2.30 Å (6 O)", "other_H_Å": 1.509, "Bader_charge_e": 0.55}], "moving_O's_metals": "Zn at 1.87 Å (4 O), In at 2.16 Å (6 O), In at 2.24 Å (6 O), In at 2.52 Å (5 O)", "atoms_within_3.5_Å_of_the_moving_O_xyz": "O 0.00 0.00 0.00; Zn 1.05 -0.49 -1.47; In -1.52 1.17 0.98; In -0.57 -2.09 0.56; In 1.93 1.09 1.20; H 2.47 -0.57 0.45; O 0.00 1.21 2.41; H 1.77 -1.40 1.49; O -1.90 -0.92 1.73; O -0.35 0.05 -2.81; O 1.01 -2.60 -0.87; O 1.13 -1.88 2.09; O -3.08 0.54 -0.34; In -2.37 -0.41 -2.11; O -0.90 3.19 0.10; O -2.38 -2.24 -0.77; Zn 0.59 -0.42 3.37", "imaginary_wavenumber_cm⁻¹": 81}, "end": {"hydrogen_is": "one H on metal and a hydroxyl", "hydrogen": [{"nearest_O_Å": 2.553, "its_metals": "Zn at 1.79 Å (4 O), In at 1.83 Å (4 O)", "other_H_Å": 1.886, "Bader_charge_e": -0.46}, {"nearest_O_Å": 0.97, "next_O_Å": 2.54, "between_those_O_Å": 2.82, "nearest_O's_metals": "Zn at 2.01 Å (4 O), In at 2.31 Å (5 O), In at 2.36 Å (6 O)", "other_H_Å": 1.886, "Bader_charge_e": 0.55}]}, "end_over_the_start_eV": {"r²SCAN": 0.04, "HSE06": -0.05, "DD-PBE0": -0.07, "HISS": -0.14, "HSE06, relaxed": -0.04}, "barrier_eV": {"r²SCAN": 0.53, "HSE06": 0.5, "DD-PBE0": 0.5, "HISS": 0.55, "HSE06, relaxed": 0.52}, "barrier's_range_across_methods": {"eV": 0.05, "percent_of_their_mean": 9}, "zero-point_change_eV": 0.01, "rates": {"100 °C": {"prefactor_THz": 0.59, "log10_of_the_rate_per_second": {"r²SCAN": 4.7, "HSE06": 5.1, "DD-PBE0": 5.0, "HISS": 4.4, "HSE06, relaxed": 4.7}, "range_in_decades": 0.7, "H's_rate_over_D's": 1.2}, "250 °C": {"prefactor_THz": 0.55, "log10_of_the_rate_per_second": {"r²SCAN": 6.7, "HSE06": 7.0, "DD-PBE0": 6.9, "HISS": 6.5, "HSE06, relaxed": 6.7}, "range_in_decades": 0.5, "H's_rate_over_D's": 1.1}, "400 °C": {"prefactor_THz": 0.53, "log10_of_the_rate_per_second": {"r²SCAN": 7.8, "HSE06": 8.0, "DD-PBE0": 8.0, "HISS": 7.6, "HSE06, relaxed": 7.8}, "range_in_decades": 0.4, "H's_rate_over_D's": 1.1}}}, {"hop": "H moves among the metals", "saddles_on_the_way": 3, "places_move,_whichever_atoms_take_them,_by_Å": {"the hydroxyl's O": 0.26, "the proton": 0.22, "the hydride": 3.34}, "film's_change": {"furthest_move": "O by 1.17 Å", "move_over_0.5_Å": "2 O, 3 Zn and 1 In", "bonds_broken": "2 In–O and 2 Zn–O", "bonds_made": "3 In–O and 2 Zn–O"}, "saddle": {"its_unstable_mode_moves_most": "O", "hydrogen": [{"nearest_O_Å": 2.402, "its_metals": "Zn at 1.89 Å (4 O), Zn at 1.89 Å (3 O), In at 2.06 Å (5 O)", "other_H_Å": 2.205, "Bader_charge_e": -0.49}, {"nearest_O_Å": 0.968, "next_O_Å": 2.47, "between_those_O_Å": 2.78, "nearest_O's_metals": "Zn at 2.01 Å (4 O), In at 2.28 Å (5 O), In at 2.34 Å (6 O)", "other_H_Å": 2.205, "Bader_charge_e": 0.55}], "moving_O's_metals": "Zn at 1.86 Å (4 O), In at 2.14 Å (6 O), In at 2.21 Å (6 O), In at 2.64 Å (5 O)", "atoms_within_3.5_Å_of_the_moving_O_xyz": "O 0.00 0.00 0.00; Zn 1.12 -0.38 -1.44; In -1.53 1.17 0.94; In -0.56 -2.08 0.50; H 2.53 -0.06 -0.23; In 1.95 1.31 1.20; O 0.04 1.23 2.37; O -1.89 -0.91 1.70; H 1.89 -1.40 1.40; O -0.32 0.18 -2.79; O 1.06 -2.59 -0.89; O 1.25 -1.86 1.96; In -2.28 -0.36 -2.15; O -3.10 0.52 -0.42; O -0.88 3.20 0.07; O -2.38 -2.21 -0.82; Zn 0.69 -0.42 3.25", "imaginary_wavenumber_cm⁻¹": 130}, "end": {"hydrogen_is": "one H on metal and a hydroxyl", "hydrogen": [{"nearest_O_Å": 2.527, "its_metals": "Zn at 1.60 Å (3 O), In at 2.04 Å (5 O)", "other_H_Å": 3.433, "Bader_charge_e": -0.44}, {"nearest_O_Å": 0.966, "next_O_Å": 2.52, "between_those_O_Å": 2.79, "nearest_O's_metals": "Zn at 1.99 Å (4 O), In at 2.32 Å (5 O), In at 2.34 Å (6 O)", "other_H_Å": 3.433, "Bader_charge_e": 0.55}]}, "end_over_the_start_eV": {"r²SCAN": -0.08, "HSE06": -0.06, "DD-PBE0": -0.07, "HISS": -0.12}, "barrier_eV": {"r²SCAN": 0.65, "HSE06": 0.69, "DD-PBE0": 0.7, "HISS": 0.77, "HSE06, relaxed": 0.72}, "barrier's_range_across_methods": {"eV": 0.11, "percent_of_their_mean": 16}, "zero-point_change_eV": -0.02, "rates": {"100 °C": {"prefactor_THz": 5.3, "log10_of_the_rate_per_second": {"r²SCAN": 3.9, "HSE06": 3.4, "DD-PBE0": 3.2, "HISS": 2.4, "HSE06, relaxed": 3.0}, "range_in_decades": 1.5, "H's_rate_over_D's": 1.1}, "250 °C": {"prefactor_THz": 4.9, "log10_of_the_rate_per_second": {"r²SCAN": 6.4, "HSE06": 6.0, "DD-PBE0": 5.9, "HISS": 5.3, "HSE06, relaxed": 5.8}, "range_in_decades": 1.1, "H's_rate_over_D's": 1.0}, "400 °C": {"prefactor_THz": 4.8, "log10_of_the_rate_per_second": {"r²SCAN": 7.8, "HSE06": 7.5, "DD-PBE0": 7.4, "HISS": 6.9, "HSE06, relaxed": 7.3}, "range_in_decades": 0.8, "H's_rate_over_D's": 1.0}}, "notes": ["At the end, relaxing in HSE06 led to another structure, with a move of 0.8 Å, so that has no value."]}]}], "note_on_the_runs": "A run of rough relaxations has up to four, with the time of all and the steps of the longest.", "run_times": ["rough r²SCAN relaxations of a search, in our DFT code, 18 runs (164 atoms): 97 to 644 s each on 8 vCPUs (AMD EPYC).", "rough r²SCAN bands, with their saddles and descents, in our DFT code, 43 runs (164 atoms): 133 to 1,960 s each on 8 vCPUs (AMD EPYC, Intel Xeon).", "r²SCAN saddle search and single point, in our DFT code, 4 runs (164 atoms): 255 to 676 s each on 8 vCPUs (AMD EPYC).", "single points in HSE06, DD-PBE0, HISS, with the search for lower states, in our DFT code, 6 runs (164 atoms): 38 to 68 s each on one H200.", "HSE06 saddle search and single point, in our DFT code, 3 runs (164 atoms): 27 to 38 s each on one H200.", "r²SCAN relaxation and single point, in our DFT code, 3 runs (164 atoms): 191 to 239 s each on 8 vCPUs (AMD EPYC).", "HSE06 relaxation and single point, in our DFT code, 3 runs (164 atoms): 22 to 30 s each on one H200.", "the whole cell's rough r²SCAN force constants, by finite differences, in our DFT code, 3 runs (164 atoms): 170 to 176 s each on one H200.", "the whole cell's rough r²SCAN force constants, by finite differences, in our DFT code (164 atoms): 185 s on one H100.", "single point with r²SCAN, then the RPA, in our DFT code, 2 runs (164 atoms): 84 to 85 s each on one H200."]}